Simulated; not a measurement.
{"formula": "RaAg2SiS4", "space_group": "I222", "property": "orbital make-up of the electronic states", "method": {"name": "r²SCAN, with Löwdin's projections of the states", "program": "our DFT code", "known_error": "In our tests on 61 crystals, our DFT code and VASP agreed within 0.05 eV on a centre and 1 point on a share nine times in ten, but another choice of orbitals often changes a share by 10 to 60% of itself, and typically moves a centre by 0.1 eV, or by 0.3 for an early metal's d and 0.7 for a metal's p."}, "notes": ["Our DFT code projects the states on free atoms' orbitals, made orthogonal by Löwdin's method, and our own script averages over energy, so counts and shares are approximate.", "A shell's centre is the mean energy of the middle 80% of its filled states, over all its element's atoms, and its marks are the means around their 10% and 90% points. Its count includes its share of the bonds, so a formally empty shell has one too.", "Energies are from the valence-band top, and states are counted down to −12 eV, or −17 for Si 3p and S 3p. A shell may have gaps between its marks, so its centre is a mean and needn't be a level. Weight in a distant band can pull a mark far out, and the centre too.", "The shares of the highest filled and the lowest empty state are means over any states that are degenerate with them. Those within 0.3 eV can differ, since a flatter band nearby can outweigh that state.", "The empty d shell of Ra is projected on for the shares, and not for the counts.", "The d shell of Ra is wide enough to take in part of the neighbours' states, so its weight in the filled states can be too high.", "The values leave out spin–orbit coupling.", "The remaining notes are on the crystal's structure and ground state.", "Nearly all the compounds of Ra from which the hull is built are copies of like elements' compounds, so a missing competing phase is likelier than usual.", "r²SCAN puts Cu's and Ag's filled d levels too high, so such a compound's gap is typically 0.6 to 1.1 eV too narrow, and can close."], "caution": "Some of these results are doubtful; see the notes after them.", "values": {"filled_shells": {"Ag 4d": {"electrons_per_atom": 9.8, "centre_eV": -3.97, "lower_mark_eV": -5.1, "upper_mark_eV": -2.4}, "Si 3p": {"electrons_per_atom": 2.2, "centre_eV": null, "lower_mark_eV": null, "upper_mark_eV": -3.5}, "S 3p": {"electrons_per_atom": 4.9, "centre_eV": -3.47, "lower_mark_eV": -6.2, "upper_mark_eV": -1.5}}, "shares_within_0.3_eV_of_the_valence_band_top_percent": {"S 3p": 66, "Ag 4d": 27, "Si 3p": 1, "the rest": 6}, "shares_within_0.3_eV_of_the_conduction_band_bottom_percent": {"S 3p": 9, "Ra 6d": 6, "Ag 4d": 4, "the rest": 81}, "shares_of_the_highest_filled_state_percent": {"S 3p": 69, "Ag 4d": 27, "the rest": 5}, "shares_of_the_lowest_empty_state_percent": {"Ra 6d": 6, "S 3p": 5, "Ag 4d": 4, "the rest": 85}}, "structure": {"cell": {"a": 6.641, "b": 7.085, "c": 8.211}, "sites": [["Ag", "4i", 0, 0, 0.3075], ["Ra", "2b", 0.5, 0, 0], ["Si", "2d", 0, 0.5, 0], ["S", "8k", 0.1831, 0.3221, 0.149]], "relaxed_in": "r²SCAN", "starting_structure": "a guess, made by putting other elements into another crystal's structure, with its cell estimated from like compounds, by learned potentials and a fit to DFT's volumes"}, "ground_state": {"method": "r²SCAN", "program": "our DFT code", "energy_above_hull_meV_per_atom": 0, "magnetic_order": "none"}, "notes_on_the_results": {"notes": ["Part of Si 3p lies far down, among the s bands, which pull its lower mark down to −13.6 eV, and can pull its centre too, which comes out at −7.93 eV, so neither is given as a value.", "The rest of the states lies in shells that aren't named, such as most elements' outer s, or in no orbital, as between the atoms. At the conduction-band bottom it is so large that the named shells are a poor description. Most metals' empty p shells aren't projected on, so their neighbours' counts and shares take in part of that weight.", "The remaining notes are on the crystal's structure and ground state.", "The crystal's relaxation moved far from the starting structure."]}, "run_times": {"this_property": ["Our DFT code, r²SCAN single point with density of states, 2 runs (8 atoms, 5×5×5 k-mesh, 12×12×12 k-mesh for the density of states): 45 to 52 s each on 16 vCPUs (Intel Xeon).", "Of these, the runs added for the analysis of the shells (methods run: r²SCAN) used 12 vCPU-minutes.", "Of these, the runs added for the analysis of the band edges (methods run: r²SCAN) used 14 vCPU-minutes.", "A calculation may also rest on runs that weren't added for it."]}}